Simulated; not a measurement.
{"formula": "MgTa3S6", "space_group": "P6_322", "property": "orbital make-up of the electronic states", "method": {"name": "r²SCAN, with Löwdin's projections of the states", "program": "our DFT code", "known_error": "In our tests on 61 crystals, our DFT code and VASP agreed within 0.05 eV on a centre and 1 point on a share nine times in ten, but another choice of orbitals often changes a share by 10 to 60% of itself, and typically moves a centre by 0.1 eV, or by 0.3 for an early metal's d and 0.7 for a metal's p."}, "notes": ["Our DFT code projects the states on free atoms' orbitals, made orthogonal by Löwdin's method, and our own script averages over energy, so counts and shares are approximate.", "A shell's centre is the mean energy of the middle 80% of its filled states, over all its element's atoms, and its marks are the means around their 10% and 90% points. Its count includes its share of the bonds, so a formally empty shell has one too.", "Energies are from the Fermi level, and states are counted down to −17 eV. A shell may have gaps between its marks, so its centre is a mean and needn't be a level. Weight in a distant band can pull a mark far out, and the centre too.", "Densities of states are of both spins, and are converged to about 5%, except beside narrow peaks and in dips. Those at the Fermi level are averaged over about 0.1 eV, so beside a steep edge they take in its tail.", "The rest of the states lies in shells that aren't named, such as most elements' outer s, or in no orbital, as between the atoms. Most metals' empty p shells aren't projected on, so their neighbours' counts and shares take in part of that weight.", "These states are calculated without spin–orbit coupling, which would split Ta 5d."], "values": {"filled_shells": {"Ta 5d": {"electrons_per_atom": 4.0, "centre_eV": null, "lower_mark_eV": null, "upper_mark_eV": -0.4}, "S 3p": {"electrons_per_atom": 4.6, "centre_eV": -3.95, "lower_mark_eV": -6.1, "upper_mark_eV": -2.1}}, "states_at_the_fermi_level_per_eV_per_atom": 0.3, "mean_states_per_eV_per_atom_in_ranges_from_the_fermi_level": {"−1.5 to 0 eV": 0.33, "−0.3 to 0 eV": 0.39, "0 to 0.3 eV": 0.23, "0 to 1.5 eV": 0.067}, "shares_at_the_fermi_level_percent": {"Ta 5d": 76, "S 3p": 17, "the rest": 7}, "states_at_the_fermi_level_per_eV_per_atom_of_its_element": {"Ta 5d": 0.77, "S 3p": 0.087}}, "structure": {"cell": {"a": 5.788, "c": 12.924}, "sites": [["Mg", "2c", "1/3", "2/3", 0.25], ["Ta", "2a", 0, 0, 0], ["Ta", "4f", "1/3", "2/3", 0.5018], ["S", "12i", -0.0006, 0.3317, 0.1204]], "relaxed_in": "r²SCAN", "starting_structure": "a guess, made by putting other elements into another crystal's structure, and relaxing or resizing it with learned potentials"}, "ground_state": {"method": "r²SCAN", "program": "our DFT code", "energy_above_hull_meV_per_atom": 0, "magnetic_order": "none"}, "notes_on_the_results": {"notes": ["Part of Ta 5d lies far down, among the s bands, which pull its lower mark down to −9.7 eV, and can pull its centre too, which comes out at −3.24 eV, so neither is given as a value.", "Within 1.5 eV of the Fermi level the density of states, per eV and atom and averaged over about 0.1 eV, is highest (0.82) at −0.55 eV. It stays above half of that from −0.83 to −0.23 eV. Unaveraged, it is under 0.002, as in a gap or a very light band, from about +0.99 to +1.69 eV."]}, "run_times": {"this_property": ["Our DFT code, r²SCAN single point with density of states (20 atoms, 147 k-points, 845-point k-mesh for the density of states): 35 s on 16 vCPUs (AMD EPYC)."]}}